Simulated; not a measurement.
{"formula": "MoRu6Al5", "space_group": "Cmmm", "property": "orbital make-up of the electronic states", "method": {"name": "r²SCAN, with Löwdin's projections of the states", "program": "our DFT code", "known_error": "In our tests on 61 crystals, our DFT code and VASP agreed within 0.05 eV on a centre and 1 point on a share nine times in ten, but another choice of orbitals often changes a share by 10 to 60% of itself, and typically moves a centre by 0.1 eV, or by 0.3 for an early metal's d and 0.7 for a metal's p."}, "notes": ["Our DFT code projects the states on free atoms' orbitals, made orthogonal by Löwdin's method, and our own script averages over energy, so counts and shares are approximate.", "A shell's centre is the mean energy of the middle 80% of its filled states, over all its element's atoms, and its marks are the means around their 10% and 90% points. Its count includes its share of the bonds, so a formally empty shell has one too.", "Energies are from the Fermi level, and states are counted down to −12 eV, or −17 for Mo 4d and Al 3p. A shell may have gaps between its marks, so its centre is a mean and needn't be a level. Weight in a distant band can pull a mark far out, and the centre too.", "Densities of states are of both spins, and are converged to about 5%, except beside narrow peaks and in dips. Those at the Fermi level are averaged over about 0.1 eV, so beside a steep edge they take in its tail.", "The rest of the states lies in shells that aren't named, such as most elements' outer s, or in no orbital, as between the atoms. Most metals' empty p shells aren't projected on, so their neighbours' counts and shares take in part of that weight."], "values": {"filled_shells": {"Mo 4d": {"electrons_per_atom": 4.8, "centre_eV": -3.64, "lower_mark_eV": -5.5, "upper_mark_eV": -1.6}, "Ru 4d": {"electrons_per_atom": 7.5, "centre_eV": -2.33, "lower_mark_eV": -4.9, "upper_mark_eV": -0.6}, "Al 3p": {"electrons_per_atom": 2.0, "centre_eV": -3.67, "lower_mark_eV": -6.9, "upper_mark_eV": -1.0}}, "states_at_the_fermi_level_per_eV_per_atom": 0.54, "mean_states_per_eV_per_atom_in_ranges_from_the_fermi_level": {"−1.5 to 0 eV": 1.08, "−0.3 to 0 eV": 0.7, "0 to 0.3 eV": 0.32, "0 to 1.5 eV": 0.34}, "shares_at_the_fermi_level_percent": {"Ru 4d": 80, "Al 3p": 10, "Mo 4d": 4, "the rest": 6}, "states_at_the_fermi_level_per_eV_per_atom_of_its_element": {"Mo 4d": 0.26, "Ru 4d": 0.86, "Al 3p": 0.13}}, "structure": {"cell": {"a": 4.249, "b": 12.706, "c": 6.012}, "sites": [["Mo", "2a", 0, 0, 0], ["Ru", "4l", 0, 0.5, 0.2518], ["Ru", "8n", 0, 0.1665, 0.2513], ["Al", "2d", 0, 0, 0.5], ["Al", "4i", 0, 0.3322, 0], ["Al", "4j", 0, 0.3341, 0.5]], "relaxed_in": "r²SCAN", "starting_structure": "a guess, made by putting other elements into a known structure and scaling its cell"}, "ground_state": {"method": "r²SCAN", "program": "our DFT code", "energy_above_hull_meV_per_atom": 0, "magnetic_order": "none"}, "notes_on_the_results": {"notes": ["Within 1.5 eV of the Fermi level the density of states, per eV and atom and averaged over about 0.1 eV, is highest (1.54) at −1.10 eV. It stays above half of that from −2.12 to −0.23 eV, which reaches beyond those 1.5 eV. Within 1.5 eV of the Fermi level it is lowest (0.20) at +0.55 eV."]}, "run_times": {"this_property": ["Our DFT code, r²SCAN single point with density of states (12 atoms, 486 k-points, 2,816-point k-mesh for the density of states): 31 s on 16 vCPUs (AMD EPYC)."]}}